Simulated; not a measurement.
{"formula": "Nb5Co4P4", "space_group": "I4/m", "property": "orbital make-up of the electronic states", "method": {"name": "r²SCAN, with Löwdin's projections of the states", "program": "our DFT code", "known_error": "In our tests on 61 crystals, our DFT code and VASP agreed within 0.05 eV on a centre and 1 point on a share nine times in ten, but another choice of orbitals often changes a share by 10 to 60% of itself, and typically moves a centre by 0.1 eV, or by 0.3 for an early metal's d and 0.7 for a metal's p."}, "notes": ["Our DFT code projects the states on free atoms' orbitals, made orthogonal by Löwdin's method, and our own script averages over energy, so counts and shares are approximate.", "A shell's centre is the mean energy of the middle 80% of its filled states, over all its element's atoms, and its marks are the means around their 10% and 90% points. Its count includes its share of the bonds, so a formally empty shell has one too.", "Energies are from the Fermi level, and states are counted down to −12 eV, or −17 for Nb 4d and P 3p. A shell may have gaps between its marks, so its centre is a mean and needn't be a level. Weight in a distant band can pull a mark far out, and the centre too.", "Densities of states are of both spins, and are converged to about 5%, except beside narrow peaks and in dips. Those at the Fermi level are averaged over about 0.1 eV, so beside a steep edge they take in its tail.", "The rest of the states lies in shells that aren't named, such as most elements' outer s, or in no orbital, as between the atoms. Most metals' empty p shells aren't projected on, so their neighbours' counts and shares take in part of that weight.", "The remaining notes are on the crystal's structure and ground state.", "r²SCAN can give a metal moments that are too large, or that the real one lacks, and can choose the wrong order."], "caution": "The crystal's structure or ground state is in some doubt; see the notes after the results.", "values": {"filled_shells": {"Nb 4d": {"electrons_per_atom": 4.4, "centre_eV": -3.11, "lower_mark_eV": -7.4, "upper_mark_eV": -0.8}, "Co 3d": {"electrons_per_atom": 7.9, "centre_eV": -2.53, "lower_mark_eV": -5.0, "upper_mark_eV": -0.8}, "P 3p": {"electrons_per_atom": 3.6, "centre_eV": -5.58, "lower_mark_eV": -7.3, "upper_mark_eV": -2.9}}, "states_at_the_fermi_level_per_eV_per_atom": 0.48, "mean_states_per_eV_per_atom_in_ranges_from_the_fermi_level": {"−1.5 to 0 eV": 0.71, "−0.3 to 0 eV": 0.45, "0 to 0.3 eV": 0.64, "0 to 1.5 eV": 0.63}, "shares_at_the_fermi_level_percent": {"Nb 4d": 48, "Co 3d": 42, "P 3p": 4, "the rest": 5}, "states_at_the_fermi_level_per_eV_per_atom_of_its_element": {"Nb 4d": 0.6, "Co 3d": 0.66, "P 3p": 0.069}}, "structure": {"cell": {"a": 9.894, "c": 3.519}, "sites": [["Nb", "2a", 0, 0, 0], ["Nb", "8h", 0.3033, 0.3695, 0], ["Co", "8h", 0.1036, 0.5769, 0], ["P", "8h", 0.0565, 0.2607, 0]], "relaxed_in": "r²SCAN", "starting_structure": "a guess, made by putting other elements into another crystal's structure, and relaxing or resizing it with learned potentials"}, "ground_state": {"method": "r²SCAN", "program": "our DFT code", "energy_above_hull_meV_per_atom": 0, "magnetic_order": "ferromagnetic", "kind_of_order_is_decided_in_this_method": false}, "notes_on_the_results": {"notes": ["Within 1.5 eV of the Fermi level the density of states, per eV and atom and averaged over about 0.1 eV, is highest (1.10) at the lower end of that range. Within 1.5 eV of the Fermi level it is lowest (0.45) at −0.10 eV.", "The remaining notes are on the crystal's structure and ground state.", "The magnetic order is undecided, since the lowest states are too close to rank with confidence."]}, "run_times": {"this_property": ["Our DFT code, r²SCAN single point with density of states (13 atoms, 11×11×11 k-mesh, 20×20×20 k-mesh for the density of states, spin-polarised): 4.5 min on 16 vCPUs (AMD EPYC)."]}}